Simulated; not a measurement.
{"step": "CH3CH2CH2CH2* → CH3CH2CHCH2* + H*", "face": "Ir(111)", "method": "r²SCAN+rVV10 single points in two plane-wave PAW programs, our DFT code and VASP 6.6.1 (at 600 eV, mostly on its GW or hard potentials, with real-space projectors and from a rough start in RPBE), on a saddle and the minima on its two sides, as rev-vdW-DF2 made them from a learned potential's path. They share the slab of 96 atoms, the k-mesh and the smearing. Both values are without spin, so that they can be compared. rev-vdW-DF2 found no moment at the saddle, though r²SCAN may have a lower, magnetic state. The minima needn't be the lowest states of the reactants and products, and a star marks what is adsorbed. This tests the programs, and says nothing of the functional's own error.", "bonded": {"before": "C to 1 Ir", "top": "C to 1 Ir (×2); H to 1 Ir", "after": "C to 1 Ir (×2); H to 3 Ir"}, "top_above_the_minimum_before_it_eV": {"our DFT code": 0.392, "VASP": 0.392, "difference": "0.000 eV, 0.0% of their mean size"}, "top_above_the_minimum_after_it_eV": {"our DFT code": 0.58, "VASP": 0.581, "difference": "0.001 eV, 0.2% of their mean size"}, "run_times": ["r²SCAN+rVV10 single point on a slab in our DFT code, with a search for lower electronic states, 3 runs (109 atoms): 251 to 732 s each on 16 vCPUs (AMD EPYC, Intel Xeon)."]}